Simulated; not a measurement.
{"material": "I4/mmm MoSi₂(001) on P4₂/mcm AgTaF₆(001)", "family": "metals on semiconductors and insulators", "design": {"substrate": "AgTaF6", "film": "MoSi2", "fit": 1}, "method": "One abrupt interface between two stoichiometric slabs in vacuum, at 0 K, with the film strained to the substrate. Indices are on the axes of each space group's standard setting. Each crystal was relaxed beforehand in r²SCAN+rVV10 in VASP. The learned potential PET-MAD ranked its faces and endings, and with D3 chose the arrangement, and but for magnetic metals and some other magnets set the film's thinning and inner displacements and each slab's far face, which DFT holds as they are. r²SCAN+rVV10 in our DFT code (PAW, 480 eV, dipole correction) relaxed up to 6 Å on each side of the interface, and the same atoms of each slab alone, for up to three pairs of endings. The values are those of the pair with the highest work of separation less the cost of its two cuts, which is the potential's less what the bare slabs gain in DFT. Band edges are those of the unstrained bulk crystals in HSE06, plus any spin–orbit shift from r²SCAN in VASP, lined up by the atoms' potentials in each slab's middle, and followed to the interface along any field there.", "check_against_measurements": {"summary": "The barriers were compared with published measurements on 249 pairs, whatever face was measured and with a pair's two barriers related by its measured gap, and were 0.45 eV off for electrons and 0.53 for holes (root mean square), with the largest misses on wide gaps. Their differences between two substrates under one metal beat predicting none, though for electrons only narrowly without the gaps of over 5 eV, but those between two metals on one substrate didn't: they were 0.44 eV off against 0.38, though 70% of those measured at 0.2 eV or more had the right sign. The works were compared with those of 62 pairs, mostly from liquid drops on ceramics or glass and then raised by 28% (the median by which the solid metals' calculated surface energies exceed their liquids' measured surface tensions), and were 0.76 J/m² too high on average, most of all on nitrides, SiC and diamond, and their differences were worse than predicting none (1.04 against 0.54 J/m²). The dipole is unchecked. Where two metals' barriers were calculated to differ by 0.65 eV or more, the measured difference was typically a third of that, so a ranking of metals is the calculation's, and may not hold in real contacts. The 25 electron barriers that were calculated at 0.6 eV or less, with 1.5 eV or more for holes, were 0.5 eV too low on average. About a fifth of the library was added after this comparison: most of its magnets, ordered alloys and semimetals, every crystal of over 24 atoms, and those with Pr, Nd or a noble gas. Eleven electron barriers with those metals, seven of them Cr's, were then 0.77 eV off, or 0.43 without Cr on BN, which was 2.2 eV too low. Three more were stopped unfinished.", "properties": {"electron barrier": {"bar": "missed, with an error in a change of substrate of 0.63 eV, against a bar of 0.40 and 1.31 for predicting no change", "least_change_taken_as_resolved": "0.65 eV"}, "hole barrier": {"bar": "missed, with an error in a change of substrate of 0.80 eV, against a bar of 0.40 and 1.71 for predicting no change", "least_change_taken_as_resolved": "0.8 eV"}}, "failed": {"a barrier's change between two metals on one substrate": "an error of 0.44 eV, against a bar of 0.40 and 0.38 for predicting no change", "work of separation": "an error in a change of 1.04 J/m², against a bar of 0.45 and 0.54 for predicting no change"}}, "known_limit": "Against measurements of liquid metals on crystals with a gap, this method's works of separation did worse than predicting no change. They are those of ideal, clean faces, and can be many times the measured ones, above all on diamond, SiC and nitrides.", "warnings": ["Nothing tests how far the two crystals would react in time, or whether this interface could be grown. Other faces, endings or oxygen contents can give very different values."], "caution": "Some of these results are doubtful; see the notes after them.", "substrate": {"formula": "AgTaF6", "space_group": "P4_2/mcm", "lattice_lengths_A": [4.951, 4.951, 9.277], "face": "(001)", "cells_in_the_ending": 2, "outer_planes_before_relaxing": "Ag, F₄ at 1.0 Å, Ta₂F₄ at 2.3 Å", "on_the_relaxed_bare_face": "each element's outermost atom lies at a depth of 0.0 Å for F, 0.2 Å for Ag and 1.5 Å for Ta", "hse06_gap_eV": 5.2, "r2scan_rvv10_gap_without_spin_orbit_coupling_eV": 3.81, "spin_orbit_coupling_included": true, "bare_ionisation_energy_eV": 8.11, "bare_electron_affinity_eV": 2.91}, "film": {"formula": "MoSi2", "space_group": "I4/mmm", "lattice_lengths_A": [3.198, 3.198, 7.817], "face": "(001)", "cells_in_the_ending": 1, "outer_planes_before_relaxing": "Si, Mo at 1.3 Å, Si at 2.6 Å", "on_the_relaxed_bare_face": "each element's outermost atom lies at a depth of 0.0 Å for Si and 1.2 Å for Mo", "note": "The lattice lengths are the unstrained crystal's, and the bare levels the strained film's.", "bare_work_function_eV": 4.63}, "fit": "10 cells of MoSi₂(001) on 4 of AgTaF₆(001), with [3-10] along [100], in 98.0 Å² and 218 atoms; the film is strained by −2.1% and −2.1% in the plane and +1.1% along its normal", "values": {"electron_barrier_eV": 1.37, "hole_barrier_eV": 3.83, "work_of_separation_J_per_m2": 0.8, "shortest_distance_across_A": 1.88, "interface_dipole_eV": 0.35}, "standard_errors": {}, "definitions": {"electron_barrier_eV": "The substrate's conduction edge less the Fermi level.", "hole_barrier_eV": "The Fermi level less the substrate's valence edge.", "work_of_separation_J_per_m2": "The energy to part the interface into two relaxed slabs, with the film still strained.", "shortest_distance_across_A": "The shortest distance between an atom of the substrate and one of the film.", "interface_dipole_eV": "How far joining raises the film's levels against the substrate's, from where a common vacuum level puts them."}, "search": ["the learned potential PET-MAD, with D3's dispersion, relaxed 32 placings, and has a work of separation of 0.82 J/m² for this one", "AgTaF₆(001) is made neutral by a partly filled outer plane, and ends, before relaxing and in 2 cells of its face, in Ag, F₄ at 1.0 Å, Ta₂F₄ at 2.3 Å", "MoSi₂ ends, before relaxing and in one cell of its face, in Si, Mo at 1.3 Å, Si at 2.6 Å"], "other_endings": [], "bonding": "shortest distance across 1.88 Å (Si–F, the film's atom first); contacts within 1.17 times their covalent radii and 0.7 Å of both atoms' shortest: Si–F 2.0 per nm² at 1.88 Å, Si–Ag 8.2 per nm² at 2.62–2.84 Å, Mo–Ag 2.0 per nm² at 2.87 Å", "structure": {"cell_A": [[9.902, 0.0, 0.0], [0.0, 9.902, 0.0], [0.0, 0.0, 43.2]], "symbols": "Ag F F F F Ta F F Ta F F F F F F Ag Ag F F F F Ta F F Ta F F F F F F Ag Ag F F F F Ta F F Ta F F F F F F Ag Ag F F F F Ta F F Ta F F F F F F Ag Ag F F F F Ta F F Ta F F F F F F Ag Ag F F F F Ta F F Ta F F F F F F Ag Ag F F F F Ta F F Ta F F F F F F Ag Ag F F F F Ta F F Ta F F F F F F Ag Si Mo Si Si Mo Si Si Mo Si Si Mo Si Si Mo Si Si Mo Si Si Mo Si Si Mo Si Si Mo Si Si Mo Si Si Mo Si Si Mo Si Si Mo Si Si Mo Si Si Mo Si Si Mo Si Si Mo Si Si Mo Si Si Mo Si Si Mo Si Si Mo Si Si Mo Si Si Mo Si Si Mo Si Si Mo Si Si Mo Si Si Mo Si Si Mo Si Si Mo Si Si Mo Si", "substrate_atoms": 128, "positions_from_the_learned_potential_A": [[9.89, 9.87, 6.79], [3.44, 8.21, 6.76], [1.56, 6.42, 6.85], [3.38, 3.41, 6.86], [1.52, 1.6, 6.78], [2.57, 7.23, 8.19], [1.3, 8.68, 8.35], [3.93, 5.93, 8.27], [2.38, 2.61, 8.21], [1.01, 3.9, 8.29], [3.67, 1.17, 8.38], [1.63, 6.36, 9.58], [3.62, 8.28, 9.42], [1.35, 1.55, 9.45], [3.32, 3.49, 9.59], [9.87, 9.88, 10.6], [9.89, 4.94, 10.57], [1.52, 8.39, 11.56], [3.44, 6.47, 11.56], [1.52, 3.44, 11.56], [3.44, 1.52, 11.56], [2.48, 7.43, 12.9], [3.83, 8.78, 12.9], [1.12, 6.07, 12.9], [2.48, 2.48, 12.9], [3.83, 3.83, 12.9], [1.12, 1.12, 12.9], [3.44, 6.47, 14.24], [1.52, 8.39, 14.24], [3.44, 1.52, 14.24], [1.52, 3.44, 14.24], [0.0, 0.0, 15.22], [0.0, 4.95, 15.22], [3.44, 8.39, 16.2], [1.52, 6.47, 16.2], [3.44, 3.44, 16.2], [1.52, 1.52, 16.2], [2.48, 7.43, 17.54], [1.12, 8.78, 17.54], [3.83, 6.07, 17.54], [2.48, 2.48, 17.54], [1.12, 3.83, 17.54], [3.83, 1.12, 17.54], [1.55, 6.43, 18.88], [3.39, 8.38, 18.92], [1.57, 1.51, 18.92], [3.41, 3.47, 18.87], [9.81, 0.08, 19.78], [9.9, 4.96, 19.67], [1.13, 8.07, 20.83], [3.47, 6.48, 20.84], [1.5, 3.47, 20.81], [3.82, 1.86, 20.86], [2.49, 7.58, 22.06], [3.56, 9.07, 21.65], [1.42, 5.99, 22.45], [2.44, 2.38, 22.06], [3.53, 3.96, 22.44], [1.37, 0.88, 21.65], [3.75, 6.98, 23.39], [1.57, 8.45, 23.45], [3.34, 1.51, 23.47], [1.17, 3.0, 23.36], [0.94, 5.29, 24.58], [4.94, 9.87, 6.79], [8.39, 8.21, 6.76], [6.51, 6.42, 6.85], [8.33, 3.41, 6.86], [6.47, 1.6, 6.78], [7.52, 7.23, 8.19], [6.25, 8.68, 8.35], [8.88, 5.93, 8.27], [7.33, 2.61, 8.21], [5.96, 3.9, 8.29], [8.62, 1.17, 8.38], [6.58, 6.36, 9.58], [8.57, 8.28, 9.42], [6.3, 1.55, 9.45], [8.27, 3.49, 9.59], [4.92, 9.88, 10.6], [4.94, 4.94, 10.57], [6.47, 8.39, 11.56], [8.39, 6.47, 11.56], [6.47, 3.44, 11.56], [8.39, 1.52, 11.56], [7.43, 7.43, 12.9], [8.78, 8.78, 12.9], [6.07, 6.07, 12.9], [7.43, 2.48, 12.9], [8.78, 3.83, 12.9], [6.07, 1.12, 12.9], [8.39, 6.47, 14.24], [6.47, 8.39, 14.24], [8.39, 1.52, 14.24], [6.47, 3.44, 14.24], [4.95, 0.0, 15.22], [4.95, 4.95, 15.22], [8.39, 8.39, 16.2], [6.47, 6.47, 16.2], [8.39, 3.44, 16.2], [6.47, 1.52, 16.2], [7.43, 7.43, 17.54], [6.07, 8.78, 17.54], [8.78, 6.07, 17.54], [7.43, 2.48, 17.54], [6.07, 3.83, 17.54], [8.78, 1.12, 17.54], [6.51, 6.49, 18.95], [8.32, 8.37, 18.96], [6.54, 1.53, 18.96], [8.35, 3.4, 18.95], [5.01, 9.86, 19.76], [4.92, 4.98, 19.68], [6.14, 8.13, 21.44], [8.27, 6.42, 21.07], [6.57, 3.51, 21.07], [8.7, 1.81, 21.46], [7.55, 7.41, 22.46], [8.53, 8.99, 22.21], [6.38, 6.05, 23.06], [7.28, 2.53, 22.47], [8.44, 3.88, 23.09], [6.32, 0.94, 22.21], [8.91, 6.74, 23.61], [6.93, 8.34, 24.3], [7.91, 1.57, 24.3], [5.91, 3.17, 23.61], [4.0, 4.66, 24.58], [1.99, 3.48, 36.44], [2.98, 1.5, 35.16], [1.99, 3.48, 33.91], [1.0, 5.46, 32.59], [1.99, 3.48, 31.3], [2.98, 1.49, 30.01], [1.99, 3.47, 28.72], [2.97, 1.48, 27.44], [2.0, 3.48, 26.19], [2.98, 6.45, 36.44], [3.97, 4.47, 35.16], [2.98, 6.45, 33.91], [1.99, 8.43, 32.59], [2.98, 6.45, 31.3], [3.97, 4.47, 30.02], [2.98, 6.46, 28.73], [3.97, 4.47, 27.45], [2.97, 6.45, 26.2], [3.97, 9.42, 36.44], [4.96, 7.44, 35.16], [3.97, 9.42, 33.91], [2.98, 1.5, 32.59], [3.97, 9.42, 31.3], [4.96, 7.44, 30.01], [3.97, 9.42, 28.7], [4.97, 7.44, 27.44], [3.97, 9.41, 26.13], [8.92, 4.47, 36.44], [0.01, 2.49, 35.16], [8.92, 4.47, 33.91], [7.93, 6.45, 32.59], [8.92, 4.47, 31.3], [0.0, 2.49, 30.01], [8.92, 4.46, 28.71], [9.9, 2.48, 27.43], [8.91, 4.46, 26.17], [0.01, 7.44, 36.44], [1.0, 5.46, 35.16], [0.01, 7.44, 33.91], [8.92, 9.42, 32.59], [0.01, 7.44, 31.3], [1.0, 5.46, 30.02], [0.01, 7.45, 28.72], [0.99, 5.46, 27.45], [0.03, 7.44, 26.2], [1.0, 0.51, 36.44], [1.99, 8.43, 35.16], [1.0, 0.51, 33.91], [0.01, 2.49, 32.59], [1.0, 0.51, 31.3], [1.99, 8.44, 30.01], [0.99, 0.51, 28.7], [1.99, 8.44, 27.44], [1.0, 0.52, 26.13], [5.95, 5.46, 36.44], [6.94, 3.48, 35.16], [5.95, 5.46, 33.91], [4.96, 7.44, 32.59], [5.95, 5.46, 31.3], [6.94, 3.48, 30.01], [5.95, 5.46, 28.71], [6.93, 3.48, 27.43], [5.96, 5.47, 26.16], [6.94, 8.43, 36.44], [7.93, 6.45, 35.16], [6.94, 8.43, 33.91], [5.95, 0.51, 32.59], [6.94, 8.43, 31.3], [7.93, 6.45, 30.01], [6.94, 8.44, 28.71], [7.93, 6.45, 27.43], [6.93, 8.41, 26.11], [7.93, 1.5, 36.44], [8.92, 9.42, 35.16], [7.93, 1.5, 33.91], [6.94, 3.48, 32.59], [7.93, 1.5, 31.3], [8.92, 9.42, 30.01], [7.92, 1.49, 28.71], [8.92, 9.43, 27.4], [7.93, 1.52, 26.12], [4.96, 2.49, 36.44], [5.95, 0.51, 35.16], [4.96, 2.49, 33.91], [3.97, 4.47, 32.59], [4.96, 2.49, 31.3], [5.95, 0.51, 30.01], [4.96, 2.48, 28.72], [5.95, 0.5, 27.4], [4.94, 2.49, 26.21]], "relaxed_positions_A": [[9.89, 9.87, 6.79], [3.44, 8.21, 6.76], [1.56, 6.42, 6.85], [3.38, 3.41, 6.86], [1.52, 1.6, 6.78], [2.57, 7.23, 8.19], [1.3, 8.68, 8.35], [3.93, 5.93, 8.27], [2.38, 2.61, 8.21], [1.01, 3.9, 8.29], [3.67, 1.17, 8.38], [1.63, 6.36, 9.58], [3.62, 8.28, 9.42], [1.35, 1.55, 9.45], [3.32, 3.49, 9.59], [9.87, 9.88, 10.6], [9.89, 4.94, 10.57], [1.52, 8.39, 11.56], [3.44, 6.47, 11.56], [1.52, 3.44, 11.56], [3.44, 1.52, 11.56], [2.48, 7.43, 12.9], [3.83, 8.78, 12.9], [1.12, 6.07, 12.9], [2.48, 2.48, 12.9], [3.83, 3.83, 12.9], [1.12, 1.12, 12.9], [3.44, 6.47, 14.24], [1.52, 8.39, 14.24], [3.44, 1.52, 14.24], [1.52, 3.44, 14.24], [0.0, 0.0, 15.22], [0.0, 4.95, 15.22], [3.44, 8.39, 16.2], [1.52, 6.47, 16.2], [3.44, 3.44, 16.2], [1.52, 1.52, 16.2], [2.48, 7.43, 17.54], [1.12, 8.78, 17.54], [3.83, 6.07, 17.54], [2.48, 2.48, 17.54], [1.12, 3.83, 17.54], [3.83, 1.12, 17.54], [1.51, 6.41, 18.82], [3.4, 8.41, 18.88], [1.55, 1.49, 18.88], [3.45, 3.49, 18.81], [9.74, 0.11, 19.89], [9.87, 5.02, 19.9], [1.14, 8.08, 20.75], [3.42, 6.49, 20.69], [1.53, 3.44, 20.67], [3.81, 1.85, 20.77], [2.48, 7.55, 22.01], [3.52, 9.07, 21.59], [1.41, 5.95, 22.32], [2.45, 2.4, 22.01], [3.53, 4.0, 22.31], [1.41, 0.88, 21.59], [3.8, 6.95, 23.23], [1.57, 8.4, 23.41], [3.34, 1.55, 23.42], [1.12, 3.02, 23.2], [0.98, 5.32, 24.59], [4.94, 9.87, 6.79], [8.39, 8.21, 6.76], [6.51, 6.42, 6.85], [8.33, 3.41, 6.86], [6.47, 1.6, 6.78], [7.52, 7.23, 8.19], [6.25, 8.68, 8.35], [8.88, 5.93, 8.27], [7.33, 2.61, 8.21], [5.96, 3.9, 8.29], [8.62, 1.17, 8.38], [6.58, 6.36, 9.58], [8.57, 8.28, 9.42], [6.3, 1.55, 9.45], [8.27, 3.49, 9.59], [4.92, 9.88, 10.6], [4.94, 4.94, 10.57], [6.47, 8.39, 11.56], [8.39, 6.47, 11.56], [6.47, 3.44, 11.56], [8.39, 1.52, 11.56], [7.43, 7.43, 12.9], [8.78, 8.78, 12.9], [6.07, 6.07, 12.9], [7.43, 2.48, 12.9], [8.78, 3.83, 12.9], [6.07, 1.12, 12.9], [8.39, 6.47, 14.24], [6.47, 8.39, 14.24], [8.39, 1.52, 14.24], [6.47, 3.44, 14.24], [4.95, 0.0, 15.22], [4.95, 4.95, 15.22], [8.39, 8.39, 16.2], [6.47, 6.47, 16.2], [8.39, 3.44, 16.2], [6.47, 1.52, 16.2], [7.43, 7.43, 17.54], [6.07, 8.78, 17.54], [8.78, 6.07, 17.54], [7.43, 2.48, 17.54], [6.07, 3.83, 17.54], [8.78, 1.12, 17.54], [6.47, 6.47, 18.89], [8.32, 8.38, 18.94], [6.54, 1.52, 18.94], [8.39, 3.43, 18.89], [5.09, 9.82, 19.88], [4.96, 4.91, 19.91], [6.13, 8.11, 21.38], [8.24, 6.45, 21.01], [6.6, 3.47, 21.01], [8.72, 1.82, 21.4], [7.52, 7.4, 22.47], [8.5, 8.99, 22.12], [6.37, 6.0, 22.95], [7.31, 2.52, 22.47], [8.44, 3.93, 22.97], [6.35, 0.92, 22.13], [8.94, 6.73, 23.49], [6.94, 8.3, 24.25], [7.91, 1.62, 24.26], [5.88, 3.18, 23.49], [3.97, 4.62, 24.58], [1.99, 3.48, 36.48], [2.98, 1.5, 35.2], [1.99, 3.48, 33.95], [0.99, 5.46, 32.63], [1.98, 3.48, 31.34], [2.97, 1.5, 30.01], [1.99, 3.48, 28.71], [2.97, 1.48, 27.44], [2.01, 3.48, 26.16], [2.98, 6.45, 36.48], [3.97, 4.47, 35.2], [2.98, 6.45, 33.95], [1.98, 8.43, 32.63], [2.97, 6.45, 31.34], [3.96, 4.47, 30.02], [2.97, 6.45, 28.71], [3.97, 4.46, 27.45], [2.95, 6.45, 26.17], [3.97, 9.42, 36.48], [4.96, 7.44, 35.2], [3.97, 9.42, 33.95], [2.97, 1.5, 32.63], [3.96, 9.42, 31.34], [4.95, 7.44, 30.01], [3.97, 9.42, 28.69], [4.95, 7.44, 27.41], [3.95, 9.41, 26.14], [8.92, 4.47, 36.48], [0.01, 2.49, 35.2], [8.92, 4.47, 33.95], [7.93, 6.45, 32.63], [8.92, 4.47, 31.34], [0.01, 2.49, 30.01], [8.92, 4.46, 28.69], [9.9, 2.48, 27.41], [8.92, 4.48, 26.15], [0.01, 7.44, 36.48], [1.0, 5.46, 35.2], [0.01, 7.44, 33.95], [8.92, 9.42, 32.63], [0.0, 7.44, 31.34], [0.99, 5.46, 30.02], [0.0, 7.44, 28.7], [0.99, 5.47, 27.45], [0.03, 7.44, 26.18], [1.0, 0.51, 36.48], [1.99, 8.43, 35.2], [1.0, 0.51, 33.95], [0.0, 2.49, 32.63], [0.99, 0.51, 31.34], [1.99, 8.43, 30.01], [0.99, 0.51, 28.69], [1.99, 8.44, 27.44], [1.01, 0.52, 26.15], [5.95, 5.46, 36.48], [6.94, 3.48, 35.2], [5.95, 5.46, 33.95], [4.95, 7.44, 32.63], [5.95, 5.46, 31.34], [6.94, 3.48, 30.01], [5.94, 5.46, 28.69], [6.95, 3.47, 27.42], [5.94, 5.45, 26.14], [6.94, 8.43, 36.48], [7.93, 6.45, 35.2], [6.94, 8.43, 33.95], [5.94, 0.51, 32.63], [6.94, 8.43, 31.34], [7.93, 6.44, 30.01], [6.94, 8.43, 28.71], [7.91, 6.46, 27.42], [6.92, 8.41, 26.13], [7.93, 1.5, 36.48], [8.92, 9.42, 35.2], [7.93, 1.5, 33.95], [6.94, 3.48, 32.63], [7.93, 1.5, 31.34], [8.92, 9.42, 30.01], [7.93, 1.49, 28.71], [8.9, 9.43, 27.35], [7.94, 1.51, 26.13], [4.96, 2.49, 36.48], [5.95, 0.51, 35.2], [4.96, 2.49, 33.95], [3.96, 4.47, 32.63], [4.96, 2.49, 31.34], [5.94, 0.51, 30.01], [4.96, 2.49, 28.7], [5.96, 0.5, 27.35], [4.94, 2.49, 26.19]], "largest_force_eV_per_A": 0.048}, "notes_on_the_results": {"warnings": ["AgTaF₆'s bare levels, and so the dipole, are those of its partly filled plane, and may be far from a real surface's. So may the line-up, where the crystals hardly bond."]}, "run_times": ["structure search with the learned potential PET-MAD and D3 (218 atoms): 560 s on 16 vCPUs (Intel Xeon).", "r²SCAN+rVV10 potentials and edges of a bulk crystal in our DFT code (16 atoms): 7 s on 16 vCPUs (AMD EPYC).", "HSE06 band edges of a bulk crystal in our DFT code (16 atoms): 9 s on 16 vCPUs (AMD EPYC).", "r²SCAN+rVV10 relaxation of a slab in our DFT code, 3 runs (90 to 218 atoms): 65 to 838 s each on 16 vCPUs (AMD EPYC).", "r²SCAN+rVV10 single point of a slab in our DFT code (218 atoms): 357 s on 60 vCPUs (AMD EPYC).", "r²SCAN+rVV10 single point of a slab in our DFT code, 2 runs (90 to 128 atoms): 43 to 159 s each on 16 vCPUs (AMD EPYC)."]}